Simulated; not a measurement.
{"formula": "K2VSeS2", "space_group": "P-1", "property": "band gap", "method": {"name": "HSE06, without phonons or spin–orbit coupling, but for the values that name the coupling", "program": "dft", "known_error": "We have no test on such crystals, and in our tests on other compounds of early transition metals HSE06 was usually wider than the measured gap, mostly an edge of absorption, by 0.4 to 1.0 eV."}, "notes": ["HSE06's band edges were sought on its k-mesh, at points where the ground state's bands lie at or near their edges, and where its own levels pointed to a narrower gap. So a place that symmetry doesn't fix is usually taken from those bands, and is only rough.", "Coordinates of k are in the reciprocal axes of the conventional cell."], "structure": {"cell": {"a": 6.761, "b": 7.198, "c": 8.293, "alpha": 74.04, "beta": 67.88, "gamma": 64.71}, "sites": [["K", "2i", 0.0823, 0.1987, 0.1417], ["K", "2i", 0.311, 0.5818, 0.3238], ["V", "2i", 0.3815, 0.0524, 0.6664], ["Se", "2i", 0.39, 0.8109, 0.9099], ["S", "2i", 0.1789, 0.365, 0.7239], ["S", "2i", 0.2632, 0.9674, 0.4897]], "relaxed_in": "r²SCAN+rVV10", "starting_structure": "a guess, made by putting other elements into another crystal's structure, and relaxing or resizing it with learned potentials"}, "values": {"band_gap_eV": 1.94, "gap_type": "indirect", "valence_top_at": "zone-boundary point k = (0.5, 0, 0.5)", "conduction_bottom_at": "Γ", "least_direct_gap_eV": 2.13, "least_direct_gap_at": "near k = (0.47, 0.18, 0.42)", "band_gap_with_spin_orbit_eV": 1.94}, "ground_state": {"method": "r²SCAN+rVV10", "program": "dft", "energy_above_hull_meV_per_atom": 5, "band_gap_eV": 0.81, "magnetic_order": "none"}, "notes_on_the_results": {"notes": ["Spin–orbit coupling doesn't change the gap in r²SCAN on this structure, and so is taken not to change HSE06's."]}, "run_times": {"this_property": ["HSE06 single point with band energies (12 atoms, 48 k-points, bands at 6 k-points): 19 s on 32 vCPUs (AMD EPYC).", "r²SCAN single point (12 atoms, 36 k-points): 12 s on 4 vCPUs (AMD EPYC).", "r²SCAN single point (12 atoms, 120 k-points): 11 s on 16 vCPUs (AMD EPYC).", "r²SCAN single point with band energies, 3 runs (12 atoms, 80 k-points): from 10 s (bands at 38 k-points) to 12 s (bands at 203 k-points) on 16 vCPUs (AMD EPYC), summing to 32 s.", "r²SCAN+SOC single point with band energies (12 atoms, 48 k-points, with a search for the band edges over many further k-points): 46 s on 16 vCPUs (AMD EPYC).", "Together these used 35 vCPU-minutes.", "Of these, the runs added for a study of the band edges with spin–orbit coupling (methods run: r²SCAN, r²SCAN+SOC) used 25 vCPU-minutes.", "A calculation may also rest on runs that weren't added for it."]}}